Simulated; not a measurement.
{"reaction": "Cu(acac) + N2H4 → Cu(acac)(NH2)2", "what": "Oxidative addition in the gas: the metal inserts into the N–NH2 bond of N2H4.", "abbreviations": {"acac": "acetylacetonate, C5H7O2"}, "about": "One reaction of two uncharged molecules in the gas. The first is a precursor for atomic layer or chemical vapour deposition, a fragment of one or the product of its earlier exchanges, and the other a co-reactant, etchant, by-product or radical that it may meet. Such reactions run where doses overlap, and are only analogues of those on a surface. The reaction was listed by rule, so the same pair may react faster in another way, and its molecules may never have been made. Each is taken as a monomer, though some, such as BH3 and many of Al's, dimerise. Formulas show which atoms are joined, and no multiple bonds.", "method": {"program": "PySCF 2.15.1, in Gaussian basis sets with density fitting. Elements beyond Kr have scalar-relativistic core potentials, and lighter ones no relativity.", "search": "The learned potential OrbMol-v2 searched each molecule's shapes, conformers and spins. It sought the path from random guesses with the bonds half made, and by drawing the free molecules together, and followed each saddle down on both sides. Isomers of one complex are taken to interconvert freely.", "structures": "The lowest few forms of each molecule and the lowest path's saddles were relaxed in ωB97X-D3(BJ), in def2-TZVP with def2-SVP on C and H. So were that path's intermediates, and the reactants' complex and the deepest one where the potential binds them by over 34 kJ/mol, in one whole spin. That functional also gave the harmonic vibrations (by finite differences), the dipoles, the Mayer bond orders and the Hirshfeld charges, whose free atoms are spherical, spin-restricted Hartree–Fock ones.", "energies": "Single points on those structures in def2-TZVPD, with no counterpoise correction. ωB97M-V is the main method, and each molecule has the spin that is lowest in it. Open shells are unrestricted, and so is a singlet saddle, pair's complex or molecule with a partly filled d shell, where ωB97X-D3(BJ) finds that lower. Those states were tested for stability only in that functional, from which the others start. The d⁰ molecules of Cr, Ru and Os were tested too, unless a doubt says otherwise, but are taken as open shells only where all four functionals prefer that by 8 kJ/mol or more, since exact exchange favours it. Other singlet molecules are restricted and untested. r²SCAN has no exact exchange, and usually puts barriers too low. Spin–orbit coupling is left out, but for the levels of free O, OH and halogen atoms, which are from separate first-order PBE0 runs in our DFT code.", "thermal_terms": "Ideal gases at 1 bar, of rigid rotors with unscaled harmonic vibrations, each in one conformer. The entropy of modes under about 100 cm⁻¹ is damped by Grimme's formula. All the methods share these terms.", "rates": "Transition-state theory from the free reactants over each saddle, with Eckart's tunnelling. That is in series with their meeting, as hard spheres 5 Å across, and with the products' parting, by detailed balance with such a meeting (or for a single product, with its falling apart at kT/h). They're forward rates, in the limit of high pressure, with any complex in a steady state. An error of 10 kJ/mol changes one eightfold at 300 °C. The shared entropies' error can be tenfold too, and isn't in the spread."}, "known_errors": ["Against measurements on small molecules, ωB97M-V missed three of our five marks. Its reaction enthalpies are off by 7 kJ/mol on average (8%) in 27 cases with no transition metal, which passed, and by 20 (24%) in 14 with one, which missed. Its 16 rates of abstraction are off threefold on average, which passed. Its 12 other rates are off twentyfold, and their changes between like cases by 106%, which missed. The worst are its only two of transition metals: Ti(NMe2)4 with NH3 is ten million times too slow, for no known reason, and Fe(CO)4 with H2, which changes spin, 20,000 times too fast. Its 20 activation energies are off by 7 kJ/mol (42%), which missed. In that order CCSD(T), which lacks that Ti case, is off by 6%, 16%, elevenfold, eightfold and 21%. Four more cases have no calculated rate. Nearly all the rates are of silanes and germanes, and none is of Mo, W, Ru, Rh or Ir, nor of an exchange between centres, a silylation, an addition to an oxo or a transfer of O.", "In 47 random cases with a rate, most of them small, a separate search from other random starts gave one over ten times higher in 1 (2%), by 300,000 times, and over ten times lower in 2.", "DFT refines only the potential's lowest saddle for a stage, unless that fails. "], "molecules": {"Cu(acac)": {"spin": "singlet", "charges_e": ["Cu +0.41"], "dipole_D": 0.51, "symmetry_number": 2}, "N2H4": {"spin": "singlet", "reacting_bonds": ["N–N 1.42 Å, order 1.08"], "charges_e": ["N -0.23"], "dipole_D": 2.04, "symmetry_number": 2}, "Cu(acac)(NH2)2": {"spin": "singlet", "reacting_bonds": ["Cu–N 1.83 Å, order 0.96"], "charges_e": ["Cu +0.63"], "dipole_D": 3.48, "symmetry_number": 2}}, "the_parted_bond_in_the_product": "N–N 2.51 Å, order 0.12", "reaction_enthalpy_at_298_K_kJ_mol": {"ωB97M-V": -23.6, "PW6B95-D3(BJ)": -37.2, "PBE0-D3(BJ)": -45.0, "r²SCAN-D4": -133.8, "range": "110.2 kJ/mol, 184% of their mean size", "signs": "agree"}, "of_which_zero_point_kJ_mol": 0.7, "reaction_entropy_at_298_K_J_mol_K": -170.1, "ωB97M-V_reaction_free_energy_at_1_bar_kJ_mol": {"100 °C": 40.1, "200 °C": 57.0, "300 °C": 73.6, "400 °C": 89.9}, "paths": [{"whole_spin": "singlet", "tries": 176, "path": "The lowest found. A lower one may exist.", "stages": [{"imaginary_mode_cm-1": "747i", "enthalpy_over_the_free_reactants_at_298_K_kJ_mol": {"ωB97M-V": 49.4, "PW6B95-D3(BJ)": 37.3, "PBE0-D3(BJ)": 31.9, "r²SCAN-D4": -30.6, "range": "80.0 kJ/mol, 214% of their mean size", "signs": "differ"}, "of_which_zero_point_kJ_mol": -5.6, "entropy_at_298_K_J_mol_K": -156.3, "parting": ["N–N 1.91 Å, order 0.61"], "forming": ["Cu–N 1.92 Å, order 0.61", "Cu–N 1.93 Å, order 0.60"], "charge_on_the_first_reactants_atoms_e": 0.01, "spin_on_them": -0.31, "structure_Å": "Cu 0.00 0.00 0.00; C -2.92 1.90 2.47; H -3.73 1.16 2.34; H -2.90 2.24 3.51; H -3.14 2.75 1.81; C -1.61 1.27 2.03; O -1.59 0.85 0.83; C -0.55 1.19 2.96; H -0.74 1.58 3.96; C 0.73 0.64 2.72; C 1.74 0.64 3.85; H 1.34 1.08 4.78; H 2.63 1.20 3.53; H 2.06 -0.39 4.04; O 1.14 0.14 1.63; N 1.09 -0.11 -1.58; H 0.91 0.14 -2.54; H 1.82 -0.82 -1.57; N -0.48 -1.20 -1.43; H -1.04 -0.82 -2.18; H -0.02 -2.03 -1.77"}], "lowest_complexes_found": [{"what": "the reactants' complex", "enthalpy_over_the_free_reactants_at_298_K_kJ_mol": {"ωB97M-V": -118.5, "PW6B95-D3(BJ)": -115.4, "PBE0-D3(BJ)": -121.3, "r²SCAN-D4": -135.6, "range": "20.2 kJ/mol, 16% of their mean size", "signs": "agree"}, "entropy_at_298_K_J_mol_K": -150.5, "parting": ["N–N 1.44 Å, order 1.06"], "forming": ["Cu–N 1.98 Å, order 0.52", "Cu–N 2.81 Å, order 0.00"], "charge_on_the_first_reactants_atoms_e": -0.14}]}], "rates": {"°C": [100, 200, 300, 400], "log10_rate_constant_cm3_per_molecule_and_s": {"ωB97M-V": [-21.4, -19.9, -18.8, -18.1], "PW6B95-D3(BJ)": [-19.7, -18.5, -17.7, -17.1], "PBE0-D3(BJ)": [-19.0, -17.9, -17.2, -16.7], "r²SCAN-D4": [-10.4, -11.2, -11.6, -11.9], "range": [11.0, 8.7, 7.2, 6.2]}, "ωB97M-V_log10_chance_per_collision": [-12.0, -10.6, -9.5, -8.8], "ωB97M-V_limited_at_300_°C_by": "a saddle", "ωB97M-V_tunnelling_factor_at_the_highest_saddle": [1.5, 1.3, 1.2, 1.1]}, "doubts": ["A single product has to lose its energy in collisions, so at a reactor's low pressure the rate can be far lower, or the product may fall apart in another way.", "Some of these results are doubtful; see the notes after them."], "notes_on_the_results": {"doubts": ["The singlet saddle mixes spins (⟨S²⟩ is 0.16 in ωB97M-V, for 0), so one determinant describes it poorly, and nothing was projected out.", "At 100 °C and 1 bar a complex's free energy in ωB97M-V is 62 kJ/mol under both the free reactants' and the products'. So once collisions have cooled it the pair can be held there, and the products may come far more slowly than this rate, which counts only free reactants."]}, "run_times": ["search over shapes, conformers and spins, with the learned potential OrbMol-v2, 3 runs (6 to 21 atoms): 16 to 171 s each on 4 vCPUs (AMD EPYC, Intel Xeon).", "ωB97X-D3(BJ) relaxations and vibrations, and single points in four functionals, in PySCF, 2 runs (15 to 21 atoms): 733 to 3,830 s each on 8 vCPUs (AMD EPYC, Intel Xeon).", "ωB97X-D3(BJ) relaxations and vibrations, and single points in four functionals, in PySCF (6 atoms): 35 s on 4 vCPUs (AMD EPYC).", "search for a reaction's path, with the learned potential OrbMol-v2, 2 runs (21 atoms): 394 to 715 s each on 16 vCPUs (AMD EPYC, Intel Xeon).", "ωB97X-D3(BJ) saddle search and vibrations, and single points in four functionals, in PySCF (21 atoms): 4,684 s on 8 vCPUs (AMD EPYC).", "ωB97X-D3(BJ) relaxation of a complex, its vibrations, and single points in four functionals, in PySCF (21 atoms): 2,439 s on 8 vCPUs (AMD EPYC)."]}